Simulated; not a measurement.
{"formula": "Ba6Nb2O11", "space_group": "P1", "property": "Raman spectrum", "method": {"name": "harmonic modes at Γ, from force constants, Born charges and Raman tensors by perturbation theory in r²SCAN, with Placzek's formula for a powder's areas at 532 nm and 300 K, off resonance", "program": "The DFT code, with our own scripts for the modes, their symmetries and their areas", "known_error": "In our tests on 40 insulators, half of 110 measured Raman lines were met within 1.4%, and nine in ten within 7%; the line of largest area was the one that is measured strongest in 8 of 10 crystals (whose spectra we took from memory), and no efficiency was set against a measured one."}, "notes": ["Strongest means of largest area. Widths aren't calculated, and a narrow line may stand taller.", "Only a few kinds of bond are examined in naming a mode's motion, so it may also stretch others.", "Polar modes are given at their transverse frequencies, with only the Raman area that is scattered within about 15 cm⁻¹ of those. Their longitudinal and oblique waves scatter at other frequencies, and are left out of the lines, the total and the shares.", "Stability away from Γ wasn't calculated.", "The remaining notes are on the crystal's structure and ground state.", "In a wide-gap oxide of Ti, V, Nb, Ta, Mo or W, the gap in r²SCAN is typically 0 to 15% below the measured edge of absorption, by our tests."], "caution": "Some of these results are doubtful; see the notes after them.", "values": {"lines_allowed_by_symmetry": 111, "strongest_line_cm-1": 751, "strongest_line_percent_of_area": 8, "strongest_line_efficiency_1e-9_per_cm_per_sr": 42, "total_efficiency_1e-9_per_cm_per_sr": 500, "lines": [{"frequency_cm-1": 36, "symmetry": "A", "area_percent_of_strongest": null, "kinetic_energy_and_motion": "Ba 78%"}, {"frequency_cm-1": 38, "symmetry": "A", "area_percent_of_strongest": null, "kinetic_energy_and_motion": "Ba 78%"}, {"frequency_cm-1": 44, "symmetry": "A", "area_percent_of_strongest": null, "kinetic_energy_and_motion": "Ba 71%"}, {"frequency_cm-1": 46, "symmetry": "A", "area_percent_of_strongest": null, "kinetic_energy_and_motion": "Ba 73%"}, {"frequency_cm-1": 65, "symmetry": "A", "area_percent_of_strongest": 7, "kinetic_energy_and_motion": "Ba 83%"}, {"frequency_cm-1": 66, "symmetry": "A", "area_percent_of_strongest": 5, "kinetic_energy_and_motion": "Ba 89%"}, {"frequency_cm-1": 68, "symmetry": "A", "area_percent_of_strongest": 3, "kinetic_energy_and_motion": "Ba 93%"}, {"frequency_cm-1": 70, "symmetry": "A", "area_percent_of_strongest": 3, "kinetic_energy_and_motion": "Ba 87%"}, {"frequency_cm-1": 73, "symmetry": "A", "area_percent_of_strongest": 24, "kinetic_energy_and_motion": "Ba 90%"}, {"frequency_cm-1": 75, "symmetry": "A", "area_percent_of_strongest": 8, "kinetic_energy_and_motion": "Ba 92%"}, {"frequency_cm-1": 81, "symmetry": "A", "area_percent_of_strongest": 5, "kinetic_energy_and_motion": "Ba 93%"}, {"frequency_cm-1": 83, "symmetry": "A", "area_percent_of_strongest": 5, "kinetic_energy_and_motion": "Ba 87%"}, {"frequency_cm-1": 86, "symmetry": "A", "area_percent_of_strongest": 8, "kinetic_energy_and_motion": "Ba 88%"}, {"frequency_cm-1": 88, "symmetry": "A", "area_percent_of_strongest": 2, "kinetic_energy_and_motion": "Ba 89%"}, {"frequency_cm-1": 90, "symmetry": "A", "area_percent_of_strongest": 4, "kinetic_energy_and_motion": "Ba 90%"}, {"frequency_cm-1": 94, "symmetry": "A", "area_percent_of_strongest": 5, "kinetic_energy_and_motion": "Ba 74%"}, {"frequency_cm-1": 96, "symmetry": "A", "area_percent_of_strongest": 23, "kinetic_energy_and_motion": "Ba 90%"}, {"frequency_cm-1": 99, "symmetry": "A", "area_percent_of_strongest": 24, "kinetic_energy_and_motion": "Ba 73%"}, {"frequency_cm-1": 100, "symmetry": "A", "area_percent_of_strongest": 10, "kinetic_energy_and_motion": "Ba 76%, O 15%"}, {"frequency_cm-1": 100, "symmetry": "A", "area_percent_of_strongest": 41, "kinetic_energy_and_motion": "Ba 89%"}, {"frequency_cm-1": 103, "symmetry": "A", "area_percent_of_strongest": 39, "kinetic_energy_and_motion": "Ba 89%"}, {"frequency_cm-1": 105, "symmetry": "A", "area_percent_of_strongest": 25, "kinetic_energy_and_motion": "Ba 80%"}, {"frequency_cm-1": 108, "symmetry": "A", "area_percent_of_strongest": 32, "kinetic_energy_and_motion": "Ba 88%"}, {"frequency_cm-1": 110, "symmetry": "A", "area_percent_of_strongest": 9, "kinetic_energy_and_motion": "Ba 83%"}, {"frequency_cm-1": 111, "symmetry": "A", "area_percent_of_strongest": 25, "kinetic_energy_and_motion": "Ba 81%"}, {"frequency_cm-1": 113, "symmetry": "A", "area_percent_of_strongest": 9, "kinetic_energy_and_motion": "Ba 80%"}, {"frequency_cm-1": 115, "symmetry": "A", "area_percent_of_strongest": 6, "kinetic_energy_and_motion": "Ba 81%"}, {"frequency_cm-1": 117, "symmetry": "A", "area_percent_of_strongest": 10, "kinetic_energy_and_motion": "Ba 76%, O 17%"}, {"frequency_cm-1": 118, "symmetry": "A", "area_percent_of_strongest": 10, "kinetic_energy_and_motion": "Ba 80%, O 16%"}, {"frequency_cm-1": 121, "symmetry": "A", "area_percent_of_strongest": 9, "kinetic_energy_and_motion": "Ba 68%, O 19%"}, {"frequency_cm-1": 123, "symmetry": "A", "area_percent_of_strongest": 11, "kinetic_energy_and_motion": "Ba 75%, O 18%"}, {"frequency_cm-1": 126, "symmetry": "A", "area_percent_of_strongest": 4, "kinetic_energy_and_motion": "Ba 61%, O 31%"}, {"frequency_cm-1": 127, "symmetry": "A", "area_percent_of_strongest": 3, "kinetic_energy_and_motion": "Ba 68%, O 23%"}, {"frequency_cm-1": 129, "symmetry": "A", "area_percent_of_strongest": 7, "kinetic_energy_and_motion": "O 53%, Ba 34%"}, {"frequency_cm-1": 132, "symmetry": "A", "area_percent_of_strongest": 9, "kinetic_energy_and_motion": "O 57%, Ba 32%"}, {"frequency_cm-1": 133, "symmetry": "A", "area_percent_of_strongest": 7, "kinetic_energy_and_motion": "O 57%, Ba 35%"}, {"frequency_cm-1": 135, "symmetry": "A", "area_percent_of_strongest": 4, "kinetic_energy_and_motion": "O 44%, Ba 43%"}, {"frequency_cm-1": 137, "symmetry": "A", "area_percent_of_strongest": 5, "kinetic_energy_and_motion": "Ba 57%, O 32%"}, {"frequency_cm-1": 139, "symmetry": "A", "area_percent_of_strongest": 6, "kinetic_energy_and_motion": "O 65%, Ba 31%"}, {"frequency_cm-1": 140, "symmetry": "A", "area_percent_of_strongest": 3, "kinetic_energy_and_motion": "O 48%, Ba 45%"}, {"frequency_cm-1": 143, "symmetry": "A", "area_percent_of_strongest": 8, "kinetic_energy_and_motion": "O 47%, Ba 38%"}, {"frequency_cm-1": 144, "symmetry": "A", "area_percent_of_strongest": 9, "kinetic_energy_and_motion": "O 51%, Ba 38%"}, {"frequency_cm-1": 145, "symmetry": "A", "area_percent_of_strongest": 7, "kinetic_energy_and_motion": "O 52%, Ba 32%, Nb 16%"}, {"frequency_cm-1": 147, "symmetry": "A", "area_percent_of_strongest": 11, "kinetic_energy_and_motion": "O 61%, Ba 27%"}, {"frequency_cm-1": 153, "symmetry": "A", "area_percent_of_strongest": 11, "kinetic_energy_and_motion": "O 52%, Nb 25%, Ba 23%"}, {"frequency_cm-1": 154, "symmetry": "A", "area_percent_of_strongest": 7, "kinetic_energy_and_motion": "O 59%, Ba 39%"}, {"frequency_cm-1": 155, "symmetry": "A", "area_percent_of_strongest": 7, "kinetic_energy_and_motion": "O 77%, Ba 15%; turns NbO₆ groups"}, {"frequency_cm-1": 161, "symmetry": "A", "area_percent_of_strongest": 18, "kinetic_energy_and_motion": "O 86%"}, {"frequency_cm-1": 164, "symmetry": "A", "area_percent_of_strongest": 13, "kinetic_energy_and_motion": "O 89%"}, {"frequency_cm-1": 167, "symmetry": "A", "area_percent_of_strongest": 23, "kinetic_energy_and_motion": "O 78%, Ba 21%"}, {"frequency_cm-1": 173, "symmetry": "A", "area_percent_of_strongest": 12, "kinetic_energy_and_motion": "O 79%, Ba 16%; turns NbO₅ groups"}, {"frequency_cm-1": 179, "symmetry": "A", "area_percent_of_strongest": 15, "kinetic_energy_and_motion": "O 85%"}, {"frequency_cm-1": 192, "symmetry": "A", "area_percent_of_strongest": 9, "kinetic_energy_and_motion": "O 61%, Nb 24%, Ba 16%"}, {"frequency_cm-1": 193, "symmetry": "A", "area_percent_of_strongest": 5, "kinetic_energy_and_motion": "Nb 49%, O 42%; shifts NbO₆ groups"}, {"frequency_cm-1": 195, "symmetry": "A", "area_percent_of_strongest": 5, "kinetic_energy_and_motion": "O 73%, Nb 17%"}, {"frequency_cm-1": 201, "symmetry": "A", "area_percent_of_strongest": 4, "kinetic_energy_and_motion": "Nb 41%, O 37%, Ba 22%"}, {"frequency_cm-1": 212, "symmetry": "A", "area_percent_of_strongest": 2, "kinetic_energy_and_motion": "O 97%; bends NbO₆ groups"}, {"frequency_cm-1": 216, "symmetry": "A", "area_percent_of_strongest": 2, "kinetic_energy_and_motion": "O 90%"}, {"frequency_cm-1": 219, "symmetry": "A", "area_percent_of_strongest": 4, "kinetic_energy_and_motion": "O 39%, Nb 38%, Ba 23%"}, {"frequency_cm-1": 226, "symmetry": "A", "area_percent_of_strongest": 9, "kinetic_energy_and_motion": "O 98%"}, {"frequency_cm-1": 230, "symmetry": "A", "area_percent_of_strongest": 3, "kinetic_energy_and_motion": "O 98%"}, {"frequency_cm-1": 234, "symmetry": "A", "area_percent_of_strongest": "<1", "kinetic_energy_and_motion": "O 91%; bends NbO₆ groups"}, {"frequency_cm-1": 235, "symmetry": "A", "area_percent_of_strongest": 2, "kinetic_energy_and_motion": "O 98%; bends NbO₆ groups"}, {"frequency_cm-1": 238, "symmetry": "A", "area_percent_of_strongest": 3, "kinetic_energy_and_motion": "O 97%; bends NbO₆ groups"}, {"frequency_cm-1": 242, "symmetry": "A", "area_percent_of_strongest": 30, "kinetic_energy_and_motion": "O 96%"}, {"frequency_cm-1": 247, "symmetry": "A", "area_percent_of_strongest": 26, "kinetic_energy_and_motion": "O 95%"}, {"frequency_cm-1": 253, "symmetry": "A", "area_percent_of_strongest": 13, "kinetic_energy_and_motion": "O 85%"}, {"frequency_cm-1": 297, "symmetry": "A", "area_percent_of_strongest": 2, "kinetic_energy_and_motion": "Nb 58%, O 39%; bends NbO₆ groups"}, {"frequency_cm-1": 299, "symmetry": "A", "area_percent_of_strongest": 1, "kinetic_energy_and_motion": "Nb 57%, O 40%; bends NbO₆ groups"}, {"frequency_cm-1": 302, "symmetry": "A", "area_percent_of_strongest": 1, "kinetic_energy_and_motion": "Nb 57%, O 39%; bends NbO₆ groups"}, {"frequency_cm-1": 303, "symmetry": "A", "area_percent_of_strongest": "<1", "kinetic_energy_and_motion": "Nb 58%, O 39%; bends NbO₆ groups"}, {"frequency_cm-1": 323, "symmetry": "A", "area_percent_of_strongest": "<1", "kinetic_energy_and_motion": "O 64%, Nb 35%; bends NbO₅ groups"}, {"frequency_cm-1": 331, "symmetry": "A", "area_percent_of_strongest": 1, "kinetic_energy_and_motion": "O 77%, Nb 22%; bends NbO₅ groups"}, {"frequency_cm-1": 333, "symmetry": "A", "area_percent_of_strongest": 4, "kinetic_energy_and_motion": "O 76%, Nb 23%; bends NbO₅ groups"}, {"frequency_cm-1": 341, "symmetry": "A", "area_percent_of_strongest": 2, "kinetic_energy_and_motion": "O 67%, Nb 33%; bends NbO₅ groups"}, {"frequency_cm-1": 345, "symmetry": "A", "area_percent_of_strongest": 3, "kinetic_energy_and_motion": "O 61%, Nb 38%; bends NbO₅ groups"}, {"frequency_cm-1": 355, "symmetry": "A", "area_percent_of_strongest": 15, "kinetic_energy_and_motion": "O 91%; bends NbO₅ groups"}, {"frequency_cm-1": 360, "symmetry": "A", "area_percent_of_strongest": 24, "kinetic_energy_and_motion": "O 97%; bends NbO₆ groups"}, {"frequency_cm-1": 361, "symmetry": "A", "area_percent_of_strongest": 19, "kinetic_energy_and_motion": "O 98%; bends NbO₆ groups"}, {"frequency_cm-1": 362, "symmetry": "A", "area_percent_of_strongest": 12, "kinetic_energy_and_motion": "O 97%; bends NbO₆ groups"}, {"frequency_cm-1": 363, "symmetry": "A", "area_percent_of_strongest": 16, "kinetic_energy_and_motion": "O 98%; bends NbO₆ groups"}, {"frequency_cm-1": 369, "symmetry": "A", "area_percent_of_strongest": 34, "kinetic_energy_and_motion": "O 93%; bends NbO₅ groups"}, {"frequency_cm-1": 369, "symmetry": "A", "area_percent_of_strongest": 31, "kinetic_energy_and_motion": "O 93%; bends NbO₅ groups"}, {"frequency_cm-1": 376, "symmetry": "A", "area_percent_of_strongest": 38, "kinetic_energy_and_motion": "O 95%; bends NbO₅ groups"}, {"frequency_cm-1": 394, "symmetry": "A", "area_percent_of_strongest": 6, "kinetic_energy_and_motion": "O 90%; bends NbO₆ groups"}, {"frequency_cm-1": 400, "symmetry": "A", "area_percent_of_strongest": 3, "kinetic_energy_and_motion": "O 97%; bends NbO₆ groups"}, {"frequency_cm-1": 409, "symmetry": "A", "area_percent_of_strongest": 12, "kinetic_energy_and_motion": "O 98%; bends NbO₆ groups"}, {"frequency_cm-1": 433, "symmetry": "A", "area_percent_of_strongest": 1, "kinetic_energy_and_motion": "O 97%"}, {"frequency_cm-1": 437, "symmetry": "A", "area_percent_of_strongest": 1, "kinetic_energy_and_motion": "O 98%; stretches Nb–O antisymmetrically"}, {"frequency_cm-1": 437, "symmetry": "A", "area_percent_of_strongest": 2, "kinetic_energy_and_motion": "O 98%; stretches Nb–O antisymmetrically"}, {"frequency_cm-1": 443, "symmetry": "A", "area_percent_of_strongest": 8, "kinetic_energy_and_motion": "O 98%"}, {"frequency_cm-1": 445, "symmetry": "A", "area_percent_of_strongest": 7, "kinetic_energy_and_motion": "O 97%"}, {"frequency_cm-1": 447, "symmetry": "A", "area_percent_of_strongest": 2, "kinetic_energy_and_motion": "O 97%; stretches Nb–O antisymmetrically"}, {"frequency_cm-1": 460, "symmetry": "A", "area_percent_of_strongest": 5, "kinetic_energy_and_motion": "O 99%; stretches Nb–O antisymmetrically"}, {"frequency_cm-1": 464, "symmetry": "A", "area_percent_of_strongest": 5, "kinetic_energy_and_motion": "O 99%; stretches Nb–O antisymmetrically"}, {"frequency_cm-1": 467, "symmetry": "A", "area_percent_of_strongest": 3, "kinetic_energy_and_motion": "O 97%; stretches Nb–O antisymmetrically"}, {"frequency_cm-1": 473, "symmetry": "A", "area_percent_of_strongest": 9, "kinetic_energy_and_motion": "O 100%; stretches Nb–O antisymmetrically"}, {"frequency_cm-1": 476, "symmetry": "A", "area_percent_of_strongest": 5, "kinetic_energy_and_motion": "O 99%; stretches Nb–O antisymmetrically"}, {"frequency_cm-1": 499, "symmetry": "A", "area_percent_of_strongest": 7, "kinetic_energy_and_motion": "O 98%; stretches Nb–O antisymmetrically"}, {"frequency_cm-1": 500, "symmetry": "A", "area_percent_of_strongest": 4, "kinetic_energy_and_motion": "O 94%; stretches Nb–O antisymmetrically"}, {"frequency_cm-1": 501, "symmetry": "A", "area_percent_of_strongest": 6, "kinetic_energy_and_motion": "O 98%; stretches Nb–O antisymmetrically"}, {"frequency_cm-1": 547, "symmetry": "A", "area_percent_of_strongest": "<1", "kinetic_energy_and_motion": "O 90%; stretches Nb–O antisymmetrically"}, {"frequency_cm-1": 583, "symmetry": "A", "area_percent_of_strongest": 4, "kinetic_energy_and_motion": "O 83%, Nb 17%; stretches Nb–O antisymmetrically"}, {"frequency_cm-1": 588, "symmetry": "A", "area_percent_of_strongest": 6, "kinetic_energy_and_motion": "O 83%, Nb 16%; stretches Nb–O antisymmetrically"}, {"frequency_cm-1": 626, "symmetry": "A", "area_percent_of_strongest": 1, "kinetic_energy_and_motion": "O 85%; stretches Nb–O antisymmetrically"}, {"frequency_cm-1": 681, "symmetry": "A", "area_percent_of_strongest": "<1", "kinetic_energy_and_motion": "O 79%, Nb 20%; stretches Nb–O antisymmetrically"}, {"frequency_cm-1": 705, "symmetry": "A", "area_percent_of_strongest": 20, "kinetic_energy_and_motion": "O 99%; stretches Nb–O symmetrically"}, {"frequency_cm-1": 707, "symmetry": "A", "area_percent_of_strongest": 22, "kinetic_energy_and_motion": "O 99%; stretches Nb–O symmetrically"}, {"frequency_cm-1": 713, "symmetry": "A", "area_percent_of_strongest": 4, "kinetic_energy_and_motion": "O 80%, Nb 19%; stretches Nb–O antisymmetrically"}, {"frequency_cm-1": 751, "symmetry": "A", "area_percent_of_strongest": 100, "kinetic_energy_and_motion": "O 99%; stretches Nb–O symmetrically"}, {"frequency_cm-1": 753, "symmetry": "A", "area_percent_of_strongest": 74, "kinetic_energy_and_motion": "O 99%; stretches Nb–O symmetrically"}], "optical_modes_by_where_symmetry_allows_them": {"Raman and infrared": "111A"}, "mean_electronic_permittivity": 4.04}, "structure": {"cell": {"a": 6.188, "b": 6.196, "c": 20.402, "alpha": 91.09, "beta": 97.44, "gamma": 119.54}, "sites": [["Ba", "1a", 0, 0, 0], ["Ba", "1a", 0.0391, 0.4949, 0.6838], ["Ba", "1a", 0.1097, 0.0774, 0.1837], ["Ba", "1a", 0.1797, 0.0384, 0.3732], ["Ba", "1a", 0.2681, 0.6294, 0.8735], ["Ba", "1a", 0.3885, 0.1807, 0.7159], ["Ba", "1a", 0.4752, 0.7615, 0.2161], ["Ba", "1a", 0.5282, 0.7223, 0.4058], ["Ba", "1a", 0.6174, 0.2939, 0.9053], ["Ba", "1a", 0.659, 0.8078, 0.5894], ["Ba", "1a", 0.7249, 0.3666, 0.0888], ["Ba", "1a", 0.9385, 0.4379, 0.5006], ["Nb", "1a", 0.2952, 0.1173, 0.5447], ["Nb", "1a", 0.3641, 0.6821, 0.0447], ["Nb", "1a", 0.7561, 0.3992, 0.2947], ["Nb", "1a", 0.8281, 0.8347, 0.7946], ["O", "1a", 0.0058, 0.5313, 0.3712], ["O", "1a", 0.0275, 0.4567, 0.9885], ["O", "1a", 0.1259, 0.8378, 0.6024], ["O", "1a", 0.1973, 0.9927, 0.8256], ["O", "1a", 0.1991, 0.7991, 0.1048], ["O", "1a", 0.2346, 0.3456, 0.6014], ["O", "1a", 0.3136, 0.4092, 0.1038], ["O", "1a", 0.3648, 0.8955, 0.4895], ["O", "1a", 0.4165, 0.9578, 0.9868], ["O", "1a", 0.4411, 0.4004, 0.2946], ["O", "1a", 0.4591, 0.6219, 0.7634], ["O", "1a", 0.4641, 0.387, 0.4854], ["O", "1a", 0.5226, 0.5571, 0.985], ["O", "1a", 0.5734, 0.0609, 0.3259], ["O", "1a", 0.6245, 0.2343, 0.6042], ["O", "1a", 0.7032, 0.9018, 0.0988], ["O", "1a", 0.7678, 0.9583, 0.8715], ["O", "1a", 0.8066, 0.2653, 0.2181], ["O", "1a", 0.8288, 0.5202, 0.7948], ["O", "1a", 0.8851, 0.738, 0.2636], ["O", "1a", 0.8872, 0.01, 0.7181], ["O", "1a", 0.9589, -0.0014, 0.4858]], "relaxed_in": "r²SCAN", "starting_structure": "a guess, made by putting other elements into another crystal's structure, and relaxing or resizing it with learned potentials"}, "ground_state": {"method": "r²SCAN", "program": "dft", "energy_above_hull_meV_per_atom": 0, "magnetic_order": "none"}, "notes_on_the_results": {"notes": ["Its lines under 50 cm⁻¹ aren't counted among the strongest, in the shares or in the efficiencies. They lie close to the laser's own line, and their areas go nearly as the inverse square of an unsure frequency. As calculated, and in percent of the strongest line above 50 cm⁻¹, those areas are 1 at 36, 4 at 38, 1 at 44 and 1 at 46 cm⁻¹.", "The line at 753 cm⁻¹ is 74% as strong as the strongest, so the calculation's error could make them change places.", "A spectrum might not resolve the strongest and the line at 753.0 cm⁻¹. As one line, they would have an efficiency of 73.0 × 10⁻⁹ per cm and steradian, but only vibrations that symmetry makes equal count as one line here.", "In the vibration at 751 cm⁻¹, with the largest move of an atom taken as 0.1 Å, the first-order changes of length include 0.00 to +0.10 Å for Nb–O (1.89 to 2.03 Å long, and changing most at 1.89) and −0.08 to 0.00 Å for Ba–O (2.56 to 2.96 Å long, and changing most at 2.77).", "For the three strongest lines above 50 cm⁻¹, the sites with at least 15% of the kinetic energy are: O17 (33%) and O21 (31%) in the A line at 751 cm⁻¹; O18 (34%) and O1 (31%) in the A line at 753 cm⁻¹; Ba12 (22%) and Ba10 (20%) in the A line at 100 cm⁻¹. An element's sites are numbered in the structure's order."]}, "run_times": {"this_property": ["r²SCAN DFPT Γ-point phonons, permittivity and Born charges with their ground state (38 atoms, 16 k-points, further k-points of its own for the field's response): 5.3 min on 16 vCPUs (Intel Xeon).", "r²SCAN DFPT Raman tensors and χ⁽²⁾ with their ground state (38 atoms, 9 k-points, 32-point k-mesh for the density and further k-points of its own for the field's response): 7.0 min on 16 vCPUs (Intel Xeon).", "Together these used 3.3 vCPU-hours."]}}